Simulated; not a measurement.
{"material": "amorphous Si₅₉Al₄₁ oxynitride with 40% N", "family": "silicate, aluminate and oxynitride glasses", "design": {"Al": 41, "Mg": 0, "Sr": 0, "La": 0, "Y": 0, "Sc": 0, "Ta": 0, "Ti": 0, "nitrogen": 40}, "nominal_atomic_percent": {"Si": 23.64, "Al": 16.43, "O": 35.96, "N": 23.97}, "method": "One small cell of this glass, which a learned potential quenched from the melt. r²SCAN in the DFT code relaxed the atoms without spin, in a cell whose volume the potential had set, and HSE06 was run on the result. A gap lies between a cell's highest filled and lowest empty levels at Γ, so tail and defect states count. The formation energy is from the elements' crystals and O₂ and N₂ molecules, with no correction. The quench is many orders of magnitude faster than any real melt's, and the glass has no hydrogen or pores, so a deposited film may be denser or lighter. This composition may crystallise, unmix or lose nitrogen when it is really melted.", "check_against_measurements": "None of these values has been checked against measurements.", "atoms_in_the_cell": {"Al": 13, "N": 19, "O": 29, "Si": 19}, "shows_crystalline_order": false, "formation_energy_ev_per_atom": -2.162, "r2scan_gap_ev": 3.52, "hse06_gap_ev": 4.44, "relaxation": {"converged": true, "steps": 5, "energy_change_ev": -0.101, "largest_force_left_ev_per_angstrom": 0.029}, "structure_from_the_learned_potential": {"cubic_cell_side_angstrom": 9.88, "positions_angstrom": {"Al": [[8.541, 7.887, 5.857], [6.523, 3.297, 9.479], [8.217, 4.558, 3.612], [4.84, 2.526, 7.607], [9.676, 0.348, 3.53], [1.623, 2.87, 4.288], [7.266, 0.804, 0.881], [6.94, 6.083, 1.005], [5.198, 4.641, 3.316], [3.018, 5.963, 4.746], [0.013, 6.009, 1.251], [6.426, 6.782, 3.799], [9.307, 9.425, 8.495]], "N": [[4.872, 6.056, 4.556], [1.684, 4.662, 4.443], [7.697, 2.563, 0.66], [6.376, 8.264, 2.828], [6.827, 5.373, 2.718], [4.288, 1.075, 6.766], [1.569, 7.018, 1.099], [3.315, 5.703, 9.247], [5.72, 0.52, 4.399], [4.672, 8.343, 6.327], [0.274, 1.673, 4.667], [9.156, 0.773, 7.177], [8.436, 6.682, 0.278], [6.871, 2.783, 7.617], [3.052, 1.681, 4.435], [2.911, 6.415, 6.554], [1.089, 9.478, 2.432], [5.529, 0.046, 0.847], [1.93, 7.184, 3.878]], "O": [[7.76, 0.276, 9.131], [9.449, 5.868, 3.028], [9.635, 6.644, 5.43], [5.32, 3.218, 4.246], [8.013, 0.488, 2.516], [2.669, 8.152, 8.499], [0.65, 9.511, 9.632], [5.381, 5.924, 7.388], [9.448, 3.335, 6.8], [8.122, 5.306, 7.784], [8.41, 9.167, 4.549], [5.895, 4.882, 0.041], [6.746, 0.038, 6.822], [4.539, 2.027, 2.196], [3.618, 8.456, 2.173], [3.845, 3.859, 7.294], [2.815, 0.904, 0.533], [4.085, 4.96, 1.988], [1.735, 1.955, 6.82], [0.699, 6.309, 8.587], [8.96, 3.205, 2.91], [4.94, 2.325, 9.444], [0.008, 4.341, 0.725], [7.668, 4.421, 5.272], [8.759, 7.906, 7.673], [2.213, 9.327, 6.168], [5.327, 7.054, 0.798], [6.924, 7.206, 5.497], [0.416, 1.824, 1.204]], "Si": [[4.456, 5.589, 0.574], [8.95, 6.465, 8.57], [9.188, 3.026, 1.312], [4.636, 1.822, 3.833], [2.032, 6.885, 9.36], [7.039, 9.595, 3.622], [4.363, 1.277, 0.764], [0.165, 1.89, 6.328], [5.34, 0.0, 6.041], [0.696, 6.073, 4.247], [7.589, 1.135, 7.658], [2.774, 1.01, 5.998], [1.279, 0.474, 0.966], [8.001, 4.018, 6.782], [2.03, 8.024, 2.433], [3.796, 5.411, 7.616], [3.036, 8.101, 6.892], [5.374, 6.823, 6.047], [5.144, 8.508, 1.671]]}}, "structure_relaxed_by_dft": {"cubic_cell_side_angstrom": 9.88, "positions_angstrom": {"Al": [[8.532, 7.861, 5.85], [6.531, 3.298, 9.495], [8.199, 4.559, 3.618], [4.832, 2.52, 7.594], [9.695, 0.367, 3.525], [1.613, 2.871, 4.273], [7.265, 0.809, 0.89], [6.955, 6.114, 1.012], [5.184, 4.634, 3.305], [3.005, 5.961, 4.733], [0.037, 6.004, 1.26], [6.396, 6.775, 3.776], [9.305, 9.426, 8.493]], "N": [[4.849, 6.063, 4.525], [1.67, 4.655, 4.449], [7.709, 2.561, 0.666], [6.404, 8.263, 2.813], [6.816, 5.361, 2.709], [4.273, 1.061, 6.765], [1.587, 7.029, 1.091], [3.337, 5.711, 9.224], [5.729, 0.53, 4.397], [4.665, 8.348, 6.305], [0.279, 1.666, 4.68], [9.151, 0.783, 7.187], [8.461, 6.696, 0.279], [6.867, 2.784, 7.635], [3.037, 1.68, 4.438], [2.946, 6.42, 6.536], [1.107, 9.484, 2.432], [5.528, 0.054, 0.868], [1.921, 7.175, 3.864]], "O": [[7.747, 0.259, 9.139], [9.44, 5.866, 3.03], [9.645, 6.636, 5.436], [5.289, 3.222, 4.249], [8.013, 0.493, 2.521], [2.654, 8.154, 8.486], [0.631, 9.546, 9.639], [5.404, 5.906, 7.352], [9.466, 3.338, 6.812], [8.133, 5.293, 7.8], [8.408, 9.16, 4.555], [5.909, 4.887, 0.054], [6.727, 0.058, 6.839], [4.512, 2.035, 2.199], [3.634, 8.471, 2.198], [3.862, 3.864, 7.256], [2.812, 0.894, 0.521], [4.065, 4.943, 1.978], [1.732, 1.935, 6.846], [0.712, 6.29, 8.576], [8.962, 3.224, 2.92], [4.941, 2.327, 9.448], [0.001, 4.351, 0.723], [7.664, 4.416, 5.285], [8.78, 7.894, 7.662], [2.203, 9.313, 6.149], [5.325, 7.042, 0.824], [6.907, 7.205, 5.47], [0.432, 1.837, 1.268]], "Si": [[4.45, 5.574, 0.573], [8.971, 6.455, 8.573], [9.199, 3.038, 1.333], [4.619, 1.824, 3.833], [2.04, 6.883, 9.353], [7.046, 9.596, 3.626], [4.351, 1.279, 0.775], [0.175, 1.892, 6.337], [5.337, 0.003, 6.036], [0.691, 6.067, 4.232], [7.591, 1.13, 7.68], [2.756, 1.002, 5.997], [1.276, 0.489, 0.976], [8.017, 4.014, 6.791], [2.044, 8.032, 2.435], [3.812, 5.411, 7.598], [3.036, 8.103, 6.882], [5.342, 6.818, 6.019], [5.149, 8.508, 1.682]]}}, "run_times": ["a learned potential's quench at 7 K/ps in LAMMPS, 4 melts to a run, 4 runs (397 to 402 atoms): 5,567 to 5,626 s each on 4 vCPUs (AMD EPYC).", "a learned potential's quench of 6 small cells in LAMMPS (80 atoms): 333 s on 4 vCPUs (AMD EPYC).", "r²SCAN relaxation, 6 runs (80 to 82 atoms): 13 to 34 s each on 16 vCPUs (AMD EPYC).", "r²SCAN single point, 6 runs (80 to 82 atoms): 6 to 8 s each on 16 vCPUs (AMD EPYC).", "HSE06 single point, 6 runs (80 to 82 atoms): 11 to 17 s each on 16 vCPUs (AMD EPYC)."]}